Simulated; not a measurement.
{"formula": "Ra2GdTaO6", "space_group": "Fm-3m", "property": "refractive index and optical absorption", "method": {"name": "r²SCAN by independent particles, moved to HSE06's gap, without excitons, local fields, phonons or spin–orbit coupling", "program": "dft", "known_error": "We have no test on magnets, and in our tests on 54 other crystals with direct gaps over 1.2 eV, it missed the refractive index measured below the gap by 3% on average."}, "notes": ["In a magnet one shift for all transitions is crude, and those within an ion's own shell, which colour many such crystals, are missing. r²SCAN misplaces the f levels of Gd, so the transitions from or to them are unreliable.", "Spin–orbit coupling, which is left out, narrows the band gap by an estimated 0.13 eV, and may move the onsets by as much.", "The onsets share the error of HSE06's gap. In our tests on 35 oxides of early transition metals to which it gave over 4 eV, HSE06's gap was always wider than the measured one, mostly an edge of absorption, by 1.0 eV on average.", "The remaining notes are on the crystal's structure and ground state.", "Nearly all the compounds of Ra from which the hull is built are copies of like elements' compounds, so a missing competing phase is likelier than usual.", "In a wide-gap oxide of Ti, V, Nb, Ta, Mo or W, the gap in r²SCAN is typically 0 to 15% below the measured edge of absorption, by our tests.", "With spin–orbit coupling a gap in r²SCAN is usually too narrow, so it needn't be nearer the real one than the gap without.", "r²SCAN can choose the wrong magnetic order, or give one to a crystal that really has none."], "caution": "The crystal's structure or ground state is in some doubt; see the notes after the results.", "values": {"refractive_index_at_long_wavelengths": 2.03, "electronic_permittivity": 4.14, "refractive_index_at_589_nm": 2.07, "abbe_number": 38, "onset_of_direct_absorption_at_1_per_μm_eV": 4.97, "onset_above_band_gap_eV": 0.02, "onset_of_direct_absorption_at_10_per_μm_eV": 5.61, "direct_absorption_at_589_nm_per_μm": 0, "efficiency_of_an_ideal_solar_cell_0.5_μm_thick_by_direct_absorption_percent": 0.0}, "structure": {"cell": {"a": 8.595}, "sites": [["Ra", "8c", 0.25, 0.25, 0.25], ["Gd", "4a", 0, 0, 0], ["Ta", "4b", 0.5, 0.5, 0.5], ["O", "24e", 0.2669, 0, 0]], "relaxed_in": "r²SCAN", "starting_structure": "a guess, made by putting other elements into another crystal's structure, with its cell estimated from like compounds, by learned potentials and a fit to DFT's volumes"}, "ground_state": {"method": "r²SCAN", "program": "dft", "energy_above_hull_meV_per_atom": 0, "magnetic_order": "ferromagnetic", "kind_of_order_is_decided_in_this_method": false}, "notes_on_the_results": {"notes": ["Every transition is moved up by 1.08 eV, which makes the least direct gap 4.95 eV, as in HSE06. That is also its band gap.", "The transition across r²SCAN's least direct gap, at Γ, is weak: its Kane energy 2|p|²/m is 0.78 eV, as a mean over polarisations. Several states lie at each end, and the Kane energy is summed over those at one end. The first transition at that point whose mean Kane energy is 1 eV or more lies 0.61 eV higher.", "Up to 12 eV, the mean ε₂, smoothed by 0.1 eV, has peaks of 5.6 at 6.7 eV, 4.2 at 8.2 eV and 4.7 at 9.8 eV.", "The remaining notes are on the crystal's structure and ground state.", "The magnetic order is undecided, since the lowest states are too close to rank with confidence.", "The gap depends on the order: in r²SCAN and on the same k-points, another state, with opposed spins and no net moment, has a gap that is 0.09 eV wider."]}, "run_times": {"this_property": ["HSE06 single point with band energies (10 atoms, 3×3×3 k-mesh, bands at 4 k-points, spin-polarised): 25 s on 16 vCPUs (Intel Xeon).", "r²SCAN single point with independent-particle optics, 2 runs (10 atoms, 6×6×6 k-mesh, spin-polarised): 20 s (1 k-point for the optics, 46 empty bands) and 2.4 min (61 empty bands, k·p interpolation between the k-points) on 4 vCPUs (AMD EPYC).", "Together these used 18 vCPU-minutes."]}}